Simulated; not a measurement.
{"subject": "The ideal tensile strength of the Σ9 (114)[1-10] symmetric tilt boundary of Mo (bcc), with Si in place of Mo", "series": ["Tensile strength of the Σ9 (114)[1-10] symmetric tilt boundary of Mo (bcc) with guests, at 4.7 atoms per nm²", "Tensile strength of grain boundaries of Mo (bcc) with Si"], "method": "Plane-wave PAW DFT in VASP 6.6.1 (our patched build, which its runs name), at 0 K, without vibrations or spin–orbit coupling. A periodic bicrystal is stretched along its boundaries' normal, with its width held at the bulk's and no shear strain, and its atoms are relaxed at each step. The strength is the highest normal stress on that path. r²SCAN, PBEsol and RPBE each have a path of their own, on their own lattice and with their own random shaking. The cell is too small for a crack or a dislocation to start locally, so this is an ideal strength, far above a real one. The cell has 36 sites, is 4.5 Å across at its narrowest, and has two equivalent boundaries about 14 Å apart. Their starting form was proposed by a search on potentials, relaxed by DFT in our DFT code, and scaled to VASP's lattice. Strains count from that clean cell's height. Each boundary has one Si atom for every 0.21 nm², started at the site that was lowest for it in a wider cell, though another may be lower at this coverage. Whether so much would gather there isn't tested. A large guest's path starts compressed, and that of a small one on a site may start stretched. The clean boundary is pulled in the same cell, which may be wider than its smallest repeat, and so weaker. The steps are of 3% strain, until the stress has fallen by a fifth, or for three steps after its highest. Two more, of 1.5% and 0.75%, then start from the highest point so far. Each step's start is shaken by 0.02 Å, and relaxed without symmetry, by an optimiser of ours, to 0.008 eV/Å, or until its stress is 30% under the highest. So a stress that is marked as not fully relaxed shows only where we stopped, and might have fallen to nothing. No test for saddles follows, and the highest point usually lies slightly past an instability. The datasets are Mo_sv and Si, the cutoff is 450 eV, and the Gaussian smearing is 0.15 eV. The bicrystal's mesh is 7×6×1. Stresses are corrected for the basis's own (Pulay) stress, which was found from the bulk's energies, and is +0.2 GPa in r²SCAN. The k-points that are listed for the lattice's runs are counted before the crystal's symmetry reduced them. The paths have no spin. r²SCAN's highest point is also solved from a start with parallel moments on its transition metals, though a rough first run in PBEsol can remove weak ones.", "known_errors": "In our tests, other shaking and a finer k-mesh changed 15 strengths of six boundaries by a median 2%, but one by over 10% (Cu with Bi), and moved Cu's stresses before the peak by up to 9% of its strength, and Al's by about 5%. Merely rerunning an Ir boundary that rearranges changed its strength by up to 12%. Doubling the cell's narrow side lowered the strength of Mo's Σ5 (310) by 11%, and made the Σ3 (111) of Mo and W give way sooner too, but didn't change that of NiAl's Σ5 (310). A second code, our DFT code, with the unstretched cell's height and shear relaxed, gave seven r²SCAN strengths from 5% lower to 0.5% higher. ", "lab_check": "This sort passed its lab check, of the sign of a guest's effect in metals, but with no margin. By the median of two or three boundaries, r²SCAN had the right sign for 36 of 37 pairs of guest and metal that mechanical tests find embrittled, and for 4 of 6 that they find strengthened. Three of those six changes are within 2% of zero, and it wrongly has Th weaken Ir by about 30%. Two more pairs had too few values. Most of the measurements are loose, and the strengths' sizes are unchecked.", "the_clean_boundary": {"strain_percent_and_stress_GPa": {"r²SCAN": [[0.0, 0.1], [3.0, 9.8], [6.0, 17.8], [9.0, 23.9], [12.0, 27.4], [12.75, 15.8, "not fully relaxed"], [13.5, 19.1, "not fully relaxed"], [15.0, 14.6, "not fully relaxed"]], "PBEsol": [[0.0, 0.2], [3.0, 10.2], [6.0, 18.5], [9.0, 24.8], [12.0, 29.0], [13.5, 29.6], [14.25, 20.3, "not fully relaxed"], [15.0, 14.4, "not fully relaxed"]], "RPBE": [[0.0, -0.3], [3.0, 8.6], [6.0, 16.0], [9.0, 21.6], [12.0, 24.8], [12.75, 24.6], [13.5, 16.9, "not fully relaxed"], [15.0, 15.5, "not fully relaxed"]]}, "strength_GPa": {"r²SCAN": 27.4, "PBEsol": 29.6, "RPBE": 24.8}, "r²SCAN_at_the_highest_stress": {"mean_sideways_stress_GPa": 14.5, "shear_stress_on_the_plane_GPa": 0.0}, "r²SCAN_structures": {"most_stretched_bond": {"atoms": "Mo–Mo", "length_A": {"at_0_percent": 3.12, "at_the_highest_stress": 3.89}, "its_nearer_atom_from_a_boundary_A": 0.3}, "roomiest_hole": {"at_0_percent": {"radius_to_the_nearest_nucleus_A": 2.1, "that_atom's_first_distance_from_a_boundary_A": 1}, "at_the_highest_stress": {"radius_to_the_nearest_nucleus_A": 2.4, "that_atom's_first_distance_from_a_boundary_A": 0}, "at_15_percent_not_fully_relaxed": {"radius_to_the_nearest_nucleus_A": 2.8, "that_atom's_first_distance_from_a_boundary_A": 3}}, "largest_sideways_slip_between_neighbours_A": {"at_the_highest_stress": 0.2, "at_15_percent_not_fully_relaxed": 0.6}}}, "the_boundary_with_Si": {"strain_percent_and_stress_GPa": {"r²SCAN": [[0.0, 7.7], [3.0, 15.9], [6.0, 21.5], [9.0, 25.5], [10.5, 26.3], [11.25, 25.6], [12.0, 17.8, "not fully relaxed"]], "PBEsol": [[0.0, 7.2], [3.0, 15.8], [6.0, 21.9], [9.0, 26.3], [12.0, 27.4], [12.75, 15.8, "not fully relaxed"], [13.5, 14.5, "not fully relaxed"], [15.0, 17.6, "not fully relaxed"]], "RPBE": [[0.0, 6.5], [3.0, 13.8], [6.0, 19.3], [9.0, 22.9], [10.5, 23.6], [11.25, 15.6, "not fully relaxed"], [12.0, 14.8, "not fully relaxed"]]}, "strength_GPa": {"r²SCAN": 26.3, "PBEsol": 27.4, "RPBE": 23.6}, "r²SCAN_at_the_highest_stress": {"mean_sideways_stress_GPa": 14.6, "shear_stress_on_the_plane_GPa": 0.0}, "r²SCAN_structures": {"most_stretched_bond": {"atoms": "Mo–Mo", "length_A": {"at_0_percent": 3.17, "at_the_highest_stress": 4.33}, "its_nearer_atom_from_a_boundary_A": 0.1}, "roomiest_hole": {"at_0_percent": {"radius_to_the_nearest_nucleus_A": 2.1, "that_atom's_first_distance_from_a_boundary_A": 1}, "at_the_highest_stress": {"radius_to_the_nearest_nucleus_A": 2.4, "that_atom's_first_distance_from_a_boundary_A": 1}, "at_12_percent_not_fully_relaxed": {"radius_to_the_nearest_nucleus_A": 2.5, "that_atom's_first_distance_from_a_boundary_A": 3}}, "largest_sideways_slip_between_neighbours_A": {"at_the_highest_stress": 0.1, "at_12_percent_not_fully_relaxed": 0.2}}}, "result": {"strength_GPa": {"r²SCAN": 26.3, "PBEsol": 27.4, "RPBE": 23.6}, "change_from_the_clean_boundary_percent": {"r²SCAN": -4.0, "PBEsol": -7.4, "RPBE": -4.5}, "agreement": "The methods span 14% of the highest strength. In r²SCAN, PBEsol and RPBE it's within 10% of the clean boundary, which is too close to tell."}, "structure": {"about": "The bicrystal at its highest stress, relaxed in r²SCAN, in Cartesian Å. Its boundaries began near 0.5 and 0.0 of its height.", "cell": [[4.462, 0.0, 0.0], [-2.231, 4.733, 0.0], [0.0, 0.0, 30.202]], "atoms": ["Mo 1.12 0.82 0.89", "Mo -1.11 3.04 1.69", "Mo 3.35 0.40 2.42", "Mo 1.12 2.50 3.19", "Mo 1.12 -0.14 4.04", "Mo 3.35 2.00 4.84", "Mo 1.12 4.13 5.61", "Mo 1.12 1.52 6.40", "Mo -1.11 3.64 7.20", "Mo 3.35 1.02 8.04", "Mo 1.12 3.15 8.82", "Mo 1.12 0.55 9.60", "Mo -1.11 2.69 10.39", "Mo 3.35 0.04 11.25", "Mo 1.12 2.18 12.03", "Mo -1.11 4.27 12.73", "Mo 3.35 1.70 13.50", "Mo 1.12 3.92 15.99", "Mo 3.35 1.71 16.80", "Mo -1.11 4.35 17.53", "Mo 1.12 2.24 18.30", "Mo 1.12 4.89 19.14", "Mo -1.11 2.75 19.94", "Mo 1.12 0.62 20.71", "Mo 1.12 3.22 21.50", "Mo 3.35 1.11 22.31", "Mo -1.11 3.73 23.14", "Mo 1.12 1.60 23.92", "Mo 1.12 4.20 24.70", "Mo 3.35 2.05 25.50", "Mo -1.11 4.70 26.35", "Mo 1.12 2.56 27.13", "Mo 3.35 0.48 27.84", "Mo -1.11 3.04 28.61", "Si 1.12 1.18 15.18", "Si 1.12 3.56 0.07"]}, "run_times": ["r²SCAN stresses of the perfect crystal, for its lattice, in VASP (1 atoms): 109 s on 16 vCPUs (AMD EPYC).", "PBEsol stresses of the perfect crystal, for its lattice, in VASP (1 atoms): 48 s on 16 vCPUs (AMD EPYC).", "RPBE stresses of the perfect crystal, for its lattice, in VASP (1 atoms): 51 s on 16 vCPUs (AMD EPYC).", "r²SCAN relaxation in VASP, 15 runs (36 atoms): 879 to 3,592 s each on 32 vCPUs (AMD EPYC, Intel Xeon).", "r²SCAN single point from other starting moments in VASP, 2 runs (36 atoms): 761 to 1,116 s each on 32 vCPUs (Intel Xeon).", "PBEsol relaxation in VASP, 16 runs (36 atoms): 639 to 2,469 s each on 32 vCPUs (AMD EPYC, Intel Xeon).", "RPBE relaxation in VASP, 15 runs (36 atoms): 559 to 2,350 s each on 32 vCPUs (AMD EPYC, Intel Xeon)."]}